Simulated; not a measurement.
{"formula": "FrYSe4", "space_group": "P4/nbm", "property": "Bader charges", "method": {"name": "r²SCAN+rVV10, with Bader's analysis of the density", "program": "our DFT code", "known_error": "In our tests on over 100 crystals, our DFT code's and VASP's mean charges of an element differed by 0.01 e in the median, and by about 0.3 e at most, in perchlorates, where our DFT code's match a calculation with all the electrons."}, "notes": ["A Bader charge is not an oxidation state: in a salt it's usually smaller, and in an alloy it also counts how the atoms share the space.", "Our own script averages the atoms' charges, and gives any maximum of the density on a bond between two like atoms of a non-metal or metalloid to those atoms.", "The values leave out spin–orbit coupling.", "The remaining notes are on the crystal's structure and ground state.", "Nearly all the compounds of Fr from which the hull is built are copies of like elements' compounds, so a missing competing phase is likelier than usual."], "caution": "The crystal's structure or ground state is in some doubt; see the notes after the results.", "structure": {"origin_choice": 2, "cell": {"a": 6.277, "c": 9.078}, "sites": [["Fr", "2a", 0.25, 0.25, 0], ["Y", "2b", 0.25, 0.25, 0.5], ["Se", "8m", 0.1148, 0.8852, 0.3128]], "relaxed_in": "r²SCAN+rVV10", "starting_structure": "a guess, made by putting other elements into another crystal's structure, with its cell estimated from like compounds, by learned potentials and a fit to DFT's volumes"}, "values": {"mean_charges_e": {"Fr": 0.8, "Y": 1.93, "Se": -0.68}, "mean_basin_volumes_Å3": {"Fr": 42.7, "Y": 15.0, "Se": 30.0}}, "ground_state": {"method": "r²SCAN+rVV10", "program": "our DFT code", "energy_above_hull_meV_per_atom": 0, "magnetic_order": "none"}, "notes_on_the_results": {"notes": ["The remaining notes are on the crystal's structure and ground state.", "At its size, the gap in r²SCAN+rVV10 is typically 20 to 40% too narrow, by our tests, and can be under half the real one."]}, "run_times": {"this_property": ["Our DFT code, r²SCAN+rVV10 single point with Bader charges (12 atoms, 100 k-points): 35 s on 4 vCPUs (Intel Xeon)."]}}